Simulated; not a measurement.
{"formula": "TiMnGe", "space_group": "P-62m", "property": "plasma frequency and Fermi velocity", "method": {"name": "r²SCAN", "program": "The DFT code and BoltzTraP2 26.3.1", "known_error": "In our tests on 28 metals, its plasma frequencies missed the measured ones by 13% in the median and were mostly too high, most of all in the magnets Fe and FeSn, at 1.7 and 2.6 times the measured."}, "notes": ["BoltzTraP2 interpolated the bands from 140 irreducible k-points. The sums over the Fermi surface are at 300 K, without spin–orbit coupling. The plasma frequency is Drude's, unscreened. All electrons are taken to have one mean free path λ, which isn't calculated. Correlations that make electrons heavier are left out.", "These are the figures of the magnetic order that is given, and can change much with that order.", "The remaining notes are on the crystal's structure and ground state.", "r²SCAN can give a metal moments that are too large, or that the real one lacks, and can choose the wrong order.", "r²SCAN's large moments on Mn made several metals' volumes over 5% too large in our tests."], "caution": "The crystal's structure or ground state is in some doubt; see the notes after the results.", "structure": {"cell": {"a": 6.621, "c": 3.616}, "sites": [["Ti", "3f", 0.4133, 0, 0], ["Mn", "3g", 0.7465, 0, 0.5], ["Ge", "1a", 0, 0, 0], ["Ge", "2d", "1/3", "2/3", 0.5]], "relaxed_in": "r²SCAN", "starting_structure": "a guess, made by putting other elements into another crystal's structure, and relaxing or resizing it with learned potentials"}, "values": {"plasma_frequency_eV": 2.19, "rms_fermi_velocity_1e5_m_per_s": 2.82, "resistivity_times_mean_free_path_1e-16_ohm_m2": 32.1, "lowest_plasma_frequency_eV": 1.55, "highest_plasma_frequency_eV": 3.1, "resistivity_times_mean_free_path_along_best_axis_1e-16_ohm_m2": 17.6, "resistivity_times_mean_free_path_along_worst_axis_1e-16_ohm_m2": 54.3, "spin_polarisation_of_current_percent": 35}, "ground_state": {"method": "r²SCAN", "program": "dft", "energy_above_hull_meV_per_atom": 0, "magnetic_order": "ferrimagnetic"}, "notes_on_the_results": {"notes": ["The plasma frequency is 1.55 eV in the ab plane and 3.10 along c, with a root mean square of 2.19.", "The resistivity times λ is 54.3 × 10⁻¹⁶ Ω m² in the ab plane and 17.6 along c, with a harmonic mean of 32.1.", "The mean plasma frequency is 1.80 eV for the majority spin and 1.25 eV for the minority spin, which add in squares. In these sums the two spins have 0.21 and 0.14 states per eV and atom, with root-mean-square velocities of 2.98 and 2.56 × 10⁵ m/s. With one relaxation time, the current's spin polarisation is 35%, in favour of the majority spin.", "The remaining notes are on the crystal's structure and ground state.", "Learned potentials relaxed some other structures of this formula and put them higher, and DFT didn't calculate them, so one may still be lower."]}, "run_times": {"this_property": ["r²SCAN single point with band energies, 3 runs (9 atoms, 896 k-points, spin-polarised): from 17 s (bands at 56 k-points) to 42 s (bands at 320 k-points) on 16 vCPUs (AMD EPYC), summing to 88 s.", "BoltzTraP2, band interpolation and Boltzmann transport, 2 runs (9 atoms, 13 bands): 5 s (56 irreducible k-points) and 5 s (140 irreducible k-points) on 4 vCPUs (Intel Xeon).", "Together these used 24 vCPU-minutes."]}}